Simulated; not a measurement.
{"material": "Amm2 BaTiO₃(010) on R-3c AlF₃(10-14)", "family": "junctions of semiconductors and insulators", "design": {"substrate": "AlF3", "film": "BaTiO3 Amm2", "fit": 1}, "method": "One abrupt interface between two stoichiometric slabs in vacuum, at 0 K, with the film strained to the substrate. Indices are on the axes of each space group's standard setting. Each crystal was relaxed beforehand in r²SCAN+rVV10 in VASP. The learned potential PET-MAD ranked its faces and endings, and with D3 chose the arrangement, and but for magnetic metals and some other magnets set the film's thinning and inner displacements and each slab's far face, which DFT holds as they are. r²SCAN+rVV10 in our DFT code (PAW, 480 eV, dipole correction) relaxed up to 6 Å on each side of the interface, and the same atoms of each slab alone, for up to three pairs of endings. The values are those of the pair with the highest work of separation less the cost of its two cuts, which is the potential's less what the bare slabs gain in DFT. Band edges are those of the unstrained bulk crystals in HSE06, plus any spin–orbit shift from r²SCAN in VASP, lined up by the atoms' potentials in each slab's middle, and followed to the interface along any field there.", "check_against_measurements": {"summary": "The valence offsets were compared with published measurements on 103 pairs, whatever face was measured, and the conduction offsets on 40, many of them derived from measured gaps. They were 0.91 and 0.93 eV off (root mean square). Half of the valence offsets were within 0.38 eV, but 19 missed by over 1 eV, and the worst by 3.9 eV. Sorted afterwards, those with a face that is said to be made neutral by a partly filled plane, or with a warning of a field, did no better than predicting no change, and those with a gap of over 6 eV were about 1.2 eV off. The work and the dipole are unchecked. About a fifth of the library was added after this comparison: most of its magnets, ordered alloys and semimetals, every crystal of over 24 atoms, and those with Pr, Nd or a noble gas.", "properties": {"valence offset": {"bar": "missed, with a mean error in a change of 0.92 eV, against a bar of 0.35 and 1.76 for predicting no change", "least_change_taken_as_resolved": "0.95 eV"}, "conduction offset": {"bar": "missed, with a mean error in a change of 0.70 eV, against a bar of 0.35 and 1.42 for predicting no change", "least_change_taken_as_resolved": "0.95 eV"}}}, "known_limit": "Our DFT code often warns that a k-mesh, which is shifted off Γ, lacks the crystal's symmetry. For 107 bulk crystals with that warning, the HSE06 gaps were within 0.1 eV of VASP's. Its effect on the slabs is untested.", "warnings": ["Nothing tests how far the two crystals would react in time, or whether this interface could be grown. Other faces, endings or oxygen contents can give very different values."], "caution": "Some of these results are doubtful; see the notes after them.", "substrate": {"formula": "AlF3", "space_group": "R-3c", "lattice_lengths_A": [4.795, 4.795, 12.48], "face": "(10-14)", "cells_in_the_ending": 1, "outer_planes_before_relaxing": "F₂, Al₂F₂ at 1.0 Å, F₂ at 2.0 Å, F₂ at 2.5 Å", "on_the_relaxed_bare_face": "each element's outermost atom lies at a depth of 0.0 Å for F and 1.4 Å for Al", "hse06_gap_eV": 10.75, "r2scan_rvv10_gap_without_spin_orbit_coupling_eV": 9.22, "spin_orbit_coupling_included": false, "bare_ionisation_energy_eV": 14.02, "bare_electron_affinity_eV": 3.28}, "film": {"formula": "BaTiO3", "space_group": "Amm2", "lattice_lengths_A": [3.972, 5.668, 5.683], "face": "(010)", "cells_in_the_ending": 1, "outer_planes_before_relaxing": "O, BaTiO at 1.4 Å, O₂ at 2.8 Å (the cut goes through a plane of O₂, and leaves it partly filled, with O)", "on_the_relaxed_bare_face": "each element's outermost atom lies at a depth of 0.0 Å for O, 1.1 Å for Ba and 1.2 Å for Ti", "note": "The lattice lengths are the unstrained crystal's, and the bare levels the strained film's.", "hse06_gap_eV": 3.52, "r2scan_rvv10_gap_without_spin_orbit_coupling_eV": 2.44, "spin_orbit_coupling_included": true, "bare_ionisation_energy_eV": 7.02, "bare_electron_affinity_eV": 3.5}, "fit": "3 cells of BaTiO₃(010) on 2 of AlF₃(10-14), with [10-1] along [20-2-1], in 66.4 Å² and 233 atoms; the film is strained by +0.1% and −2.0% in the plane and +0.7% along its normal", "values": {"valence_offset_eV": 3.96, "conduction_offset_eV": -3.27, "work_of_separation_J_per_m2": 1.37, "shortest_distance_across_A": 1.82, "interface_dipole_eV": -3.05, "alignment": "straddling (type I), with the lower conduction edge in BaTiO₃ and the higher valence edge in BaTiO₃"}, "standard_errors": {}, "definitions": {"valence_offset_eV": "The film's valence edge less the substrate's.", "conduction_offset_eV": "The film's conduction edge less the substrate's.", "work_of_separation_J_per_m2": "The energy to part the interface into two relaxed slabs, with the film still strained.", "shortest_distance_across_A": "The shortest distance between an atom of the substrate and one of the film.", "interface_dipole_eV": "How far joining raises the film's levels against the substrate's, from where a common vacuum level puts them."}, "search": ["the learned potential PET-MAD, with D3's dispersion, relaxed 64 placings of 3 pairs of endings, and has a work of separation of 1.39 J/m² for this one", "AlF₃ ends, before relaxing and in one cell of its face, in F₂, Al₂F₂ at 1.0 Å, F₂ at 2.0 Å, F₂ at 2.5 Å", "BaTiO₃ ends, before relaxing and in one cell of its face, in O, BaTiO at 1.4 Å, O₂ at 2.8 Å (the cut goes through a plane of O₂, and leaves it partly filled, with O)"], "other_endings": ["in the same DFT with AlF₃ ending in F, F at 0.5 Å, Al₂F₂ at 1.5 Å, F₂ at 2.5 Å (the cut goes through a plane of F₂, and leaves it partly filled, with F), which ranks 0.11 J/m² behind: valence offset +3.91 eV, conduction offset −3.32 eV, dipole −3.11 eV and work of separation 1.27 J/m², with a bare ionisation energy of 14.04 eV for AlF₃ and O–Al nearest across (its joined cell's furthest atom, of F, moved 1.92 Å; less sure, for a rearranged joined cell and a rearranged bare slab)", "in the same DFT with AlF₃ ending in F₂, Al₂F₂ at 1.5 Å, F₂ at 2.5 Å, F₂ at 3.0 Å, which ranks 0.30 J/m² behind: valence offset +3.95 eV, conduction offset −3.28 eV, dipole −3.08 eV and work of separation 1.08 J/m², with a bare ionisation energy of 14.05 eV for AlF₃ and O–Al nearest across (its joined cell's furthest atom, of F, moved 1.62 Å; less sure, for a rearranged joined cell and a rearranged bare slab)"], "bonding": "shortest distance across 1.82 Å (O–Al, the film's atom first); contacts within 1.17 times their covalent radii and 0.7 Å of both atoms' shortest: O–Al 3.0 per nm² at 1.82–1.86 Å, Ti–F 3.0 per nm² at 2.20–2.27 Å, Ba–F 7.5 per nm² at 2.50–3.07 Å", "structure": {"cell_A": [[0.0, 6.925, 0.0], [-9.59, 0.0, 0.0], [0.0, 0.0, 53.76]], "symbols": "F F Al Al F F F F F F Al Al F F F F F F Al Al F F F F F F Al Al F F F F F F Al Al F F F F F F Al Al F F F F F F Al Al F F F F F F Al Al F F F F F F Al Al F F F F F F Al Al F F F F F F Al Al F F F F F F Al Al F F F F F F Al Al F F F F F F Al Al F F F F F F Al Al F F F F F F Al Al F F F F O Ba Ti O O O Ba Ti O O O Ba Ti O O O Ba Ti O O O Ba Ti O O O Ba Ti O O O Ba Ti O O O Ba Ti O O O Ba Ti O O O Ba Ti O O O Ba Ti O O O Ba Ti O O O Ba Ti O O O Ba Ti O O O Ba Ti O O O Ba Ti O O O Ba Ti O O O Ba Ti O O O Ba Ti O O O Ba Ti O O O Ba Ti O O", "substrate_atoms": 128, "positions_from_the_learned_potential_A": [[-1.68, 4.71, 6.71], [-3.16, 1.26, 6.73], [-2.44, 1.04, 8.2], [-2.36, 4.5, 8.19], [-1.9, 2.76, 8.3], [-2.89, 6.22, 8.29], [-3.87, 4.08, 9.05], [-0.92, 0.62, 9.05], [-3.39, 1.33, 9.66], [-1.4, 4.8, 9.65], [-9.57, 4.33, 10.62], [-0.02, 0.87, 10.62], [-4.29, 6.07, 10.64], [-0.5, 2.61, 10.64], [-1.47, 0.45, 11.59], [-3.32, 3.91, 11.59], [-0.93, 4.59, 12.14], [-3.86, 1.13, 12.14], [-2.4, 0.71, 13.12], [-2.4, 4.18, 13.12], [-1.91, 2.44, 13.12], [-2.88, 5.91, 13.12], [-3.84, 3.77, 14.11], [-0.96, 0.31, 14.11], [-3.35, 0.98, 14.62], [-1.44, 4.44, 14.62], [0.0, 4.03, 15.61], [-0.0, 0.57, 15.61], [-4.31, 5.76, 15.61], [-0.48, 2.3, 15.61], [-1.44, 0.16, 16.61], [-3.35, 3.63, 16.61], [-0.96, 4.3, 17.11], [-3.84, 0.83, 17.11], [-2.4, 0.43, 18.1], [-2.4, 3.89, 18.1], [-1.91, 2.16, 18.1], [-2.88, 5.62, 18.1], [-3.84, 3.48, 19.1], [-0.96, 0.02, 19.1], [-3.35, 0.69, 19.6], [-1.44, 4.15, 19.6], [0.0, 3.75, 20.6], [-0.0, 0.29, 20.6], [-4.31, 5.48, 20.6], [-0.48, 2.02, 20.6], [-1.44, 6.79, 21.55], [-3.34, 3.33, 21.53], [-0.98, 4.02, 22.11], [-3.81, 0.55, 22.12], [-2.3, 0.15, 23.08], [-2.49, 3.59, 23.06], [-1.87, 1.9, 23.06], [-2.87, 5.36, 23.09], [-3.98, 3.13, 23.97], [-0.8, 6.72, 24.01], [-3.2, 0.52, 24.61], [-1.57, 3.88, 24.58], [-0.19, 3.44, 25.45], [-4.58, 6.92, 25.49], [-4.31, 5.21, 25.24], [-0.27, 1.72, 25.76], [-1.42, 6.21, 26.26], [-3.31, 3.07, 26.32], [-6.47, 4.71, 6.71], [-7.95, 1.26, 6.73], [-7.24, 1.04, 8.2], [-7.15, 4.5, 8.19], [-6.69, 2.76, 8.3], [-7.68, 6.22, 8.29], [-8.67, 4.08, 9.05], [-5.72, 0.62, 9.05], [-8.19, 1.33, 9.66], [-6.2, 4.8, 9.65], [-4.77, 4.33, 10.62], [-4.82, 0.87, 10.62], [-9.09, 6.07, 10.64], [-5.3, 2.61, 10.64], [-6.27, 0.45, 11.59], [-8.12, 3.91, 11.59], [-5.73, 4.59, 12.14], [-8.66, 1.13, 12.14], [-7.19, 0.71, 13.12], [-7.19, 4.18, 13.12], [-6.71, 2.44, 13.12], [-7.68, 5.91, 13.12], [-8.63, 3.77, 14.11], [-5.75, 0.31, 14.11], [-8.15, 0.98, 14.62], [-6.24, 4.44, 14.62], [-4.8, 4.03, 15.61], [-4.8, 0.57, 15.61], [-9.11, 5.76, 15.61], [-5.28, 2.3, 15.61], [-6.24, 0.16, 16.61], [-8.15, 3.63, 16.61], [-5.75, 4.3, 17.11], [-8.63, 0.83, 17.11], [-7.19, 0.43, 18.1], [-7.19, 3.89, 18.1], [-6.71, 2.16, 18.1], [-7.68, 5.62, 18.1], [-8.63, 3.48, 19.1], [-5.75, 0.02, 19.1], [-8.15, 0.69, 19.6], [-6.24, 4.15, 19.6], [-4.8, 3.75, 20.6], [-4.8, 0.29, 20.6], [-9.11, 5.48, 20.6], [-5.28, 2.02, 20.6], [-6.21, 6.78, 21.64], [-8.15, 3.35, 21.62], [-5.75, 4.0, 22.13], [-8.63, 0.53, 22.12], [-7.2, 0.13, 23.12], [-7.19, 3.57, 23.12], [-6.7, 1.85, 23.1], [-7.64, 5.31, 23.16], [-8.68, 3.08, 24.09], [-5.75, 6.74, 24.18], [-8.07, 0.36, 24.68], [-6.33, 3.73, 24.74], [-4.79, 3.54, 25.67], [-9.48, 6.8, 25.69], [-8.92, 4.99, 25.49], [-5.3, 1.58, 25.9], [-4.18, 6.57, 27.17], [-0.56, 3.76, 27.17], [-8.7, 6.36, 47.05], [-7.9, 4.06, 46.01], [-8.0, 0.41, 45.79], [-6.19, 6.49, 45.89], [-8.64, 6.41, 44.38], [-7.01, 1.85, 44.49], [-6.3, 6.36, 42.99], [-6.37, 2.85, 43.04], [-7.84, 4.07, 43.04], [-7.04, 1.79, 41.62], [-8.64, 6.4, 41.58], [-7.91, 4.06, 40.17], [-7.97, 0.58, 40.17], [-6.24, 6.38, 40.17], [-8.64, 6.4, 38.76], [-7.04, 1.79, 38.72], [-6.31, 6.37, 37.32], [-6.37, 2.89, 37.32], [-7.83, 4.08, 37.32], [-7.04, 1.79, 35.91], [-8.64, 6.4, 35.87], [-7.91, 4.06, 34.46], [-7.97, 0.58, 34.46], [-6.24, 6.38, 34.46], [-8.62, 6.43, 33.08], [-7.05, 1.8, 32.98], [-6.27, 6.36, 31.62], [-6.35, 2.84, 31.61], [-7.83, 4.1, 31.6], [-7.01, 1.85, 30.12], [-8.68, 6.38, 30.16], [-7.89, 4.14, 28.67], [-7.96, 0.5, 28.88], [-6.3, 6.47, 28.77], [-8.64, 6.79, 27.31], [-2.3, 1.74, 47.05], [-1.5, 6.37, 46.01], [-1.61, 2.72, 45.79], [-9.38, 1.87, 45.89], [-2.25, 1.79, 44.38], [-0.61, 4.16, 44.49], [-9.5, 1.74, 42.99], [-9.57, 5.16, 43.04], [-1.45, 6.38, 43.04], [-0.65, 4.1, 41.62], [-2.25, 1.79, 41.58], [-1.51, 6.37, 40.17], [-1.57, 2.89, 40.17], [-9.43, 1.77, 40.17], [-2.25, 1.79, 38.76], [-0.65, 4.1, 38.72], [-9.5, 1.75, 37.32], [-9.56, 5.2, 37.32], [-1.44, 6.38, 37.32], [-0.65, 4.1, 35.91], [-2.25, 1.79, 35.87], [-1.51, 6.37, 34.46], [-1.57, 2.89, 34.46], [-9.43, 1.77, 34.46], [-2.26, 1.8, 33.11], [-0.65, 4.09, 33.03], [-9.5, 1.74, 31.66], [-9.55, 5.13, 31.63], [-1.46, 6.4, 31.65], [-0.63, 4.16, 30.24], [-2.23, 1.83, 30.35], [-1.51, 6.26, 28.74], [-1.51, 2.68, 28.81], [-9.34, 1.91, 28.92], [-2.21, 1.54, 27.8], [-5.5, 4.05, 47.05], [-4.7, 1.75, 46.01], [-4.8, 5.03, 45.79], [-2.99, 4.18, 45.89], [-5.45, 4.1, 44.38], [-3.81, 6.47, 44.49], [-3.1, 4.05, 42.99], [-3.18, 0.54, 43.04], [-4.64, 1.76, 43.04], [-3.85, 6.4, 41.62], [-5.44, 4.1, 41.58], [-4.71, 1.75, 40.17], [-4.77, 5.2, 40.17], [-3.04, 4.08, 40.17], [-5.44, 4.1, 38.76], [-3.84, 6.4, 38.72], [-3.11, 4.06, 37.32], [-3.17, 0.58, 37.32], [-4.64, 1.77, 37.32], [-3.85, 6.4, 35.91], [-5.44, 4.1, 35.87], [-4.71, 1.75, 34.46], [-4.77, 5.2, 34.46], [-3.04, 4.08, 34.46], [-5.45, 4.11, 33.06], [-3.87, 6.41, 33.01], [-3.11, 4.06, 31.62], [-3.13, 0.55, 31.58], [-4.67, 1.81, 31.6], [-3.85, 6.46, 30.16], [-5.5, 4.13, 30.1], [-4.64, 1.77, 28.7], [-4.74, 5.06, 28.74], [-3.1, 4.15, 28.81], [-5.49, 4.06, 27.33]], "relaxed_positions_A": [[-1.68, 4.71, 6.71], [-3.16, 1.26, 6.73], [-2.44, 1.04, 8.2], [-2.36, 4.5, 8.19], [-1.9, 2.76, 8.3], [-2.89, 6.22, 8.29], [-3.87, 4.08, 9.05], [-0.92, 0.62, 9.05], [-3.39, 1.33, 9.66], [-1.4, 4.8, 9.65], [-9.57, 4.33, 10.62], [-0.02, 0.87, 10.62], [-4.29, 6.07, 10.64], [-0.5, 2.61, 10.64], [-1.47, 0.45, 11.59], [-3.32, 3.91, 11.59], [-0.93, 4.59, 12.14], [-3.86, 1.13, 12.14], [-2.4, 0.71, 13.12], [-2.4, 4.18, 13.12], [-1.91, 2.44, 13.12], [-2.88, 5.91, 13.12], [-3.84, 3.77, 14.11], [-0.96, 0.31, 14.11], [-3.35, 0.98, 14.62], [-1.44, 4.44, 14.62], [0.0, 4.03, 15.61], [0.0, 0.57, 15.61], [-4.31, 5.76, 15.61], [-0.48, 2.3, 15.61], [-1.44, 0.16, 16.61], [-3.35, 3.63, 16.61], [-0.96, 4.3, 17.11], [-3.84, 0.83, 17.11], [-2.4, 0.43, 18.1], [-2.4, 3.89, 18.1], [-1.91, 2.16, 18.1], [-2.88, 5.62, 18.1], [-3.84, 3.48, 19.1], [-0.96, 0.02, 19.1], [-3.35, 0.69, 19.6], [-1.44, 4.15, 19.6], [0.0, 3.75, 20.6], [0.0, 0.29, 20.6], [-4.31, 5.48, 20.6], [-0.48, 2.02, 20.6], [-1.45, 6.79, 21.54], [-3.34, 3.33, 21.53], [-0.99, 4.01, 22.1], [-3.81, 0.54, 22.11], [-2.3, 0.15, 23.08], [-2.5, 3.59, 23.06], [-1.88, 1.89, 23.05], [-2.87, 5.36, 23.07], [-3.99, 3.14, 23.95], [-0.8, 6.72, 24.0], [-3.2, 0.52, 24.6], [-1.57, 3.89, 24.56], [-0.19, 3.45, 25.45], [-4.58, 6.93, 25.49], [-4.33, 5.22, 25.23], [-0.28, 1.72, 25.72], [-1.43, 6.22, 26.23], [-3.29, 3.1, 26.3], [-6.47, 4.71, 6.71], [-7.95, 1.26, 6.73], [-7.24, 1.04, 8.2], [-7.15, 4.5, 8.19], [-6.69, 2.76, 8.3], [-7.68, 6.22, 8.29], [-8.67, 4.08, 9.05], [-5.72, 0.62, 9.05], [-8.19, 1.33, 9.66], [-6.2, 4.8, 9.65], [-4.77, 4.33, 10.62], [-4.82, 0.87, 10.62], [-9.09, 6.07, 10.64], [-5.3, 2.61, 10.64], [-6.27, 0.45, 11.59], [-8.12, 3.91, 11.59], [-5.73, 4.59, 12.14], [-8.66, 1.13, 12.14], [-7.19, 0.71, 13.12], [-7.19, 4.18, 13.12], [-6.71, 2.44, 13.12], [-7.68, 5.91, 13.12], [-8.63, 3.77, 14.11], [-5.75, 0.31, 14.11], [-8.15, 0.98, 14.62], [-6.24, 4.44, 14.62], [-4.8, 4.03, 15.61], [-4.8, 0.57, 15.61], [-9.11, 5.76, 15.61], [-5.28, 2.3, 15.61], [-6.24, 0.16, 16.61], [-8.15, 3.63, 16.61], [-5.75, 4.3, 17.11], [-8.63, 0.83, 17.11], [-7.19, 0.43, 18.1], [-7.19, 3.89, 18.1], [-6.71, 2.16, 18.1], [-7.68, 5.62, 18.1], [-8.63, 3.48, 19.1], [-5.75, 0.02, 19.1], [-8.15, 0.69, 19.6], [-6.24, 4.15, 19.6], [-4.8, 3.75, 20.6], [-4.8, 0.29, 20.6], [-9.11, 5.48, 20.6], [-5.28, 2.02, 20.6], [-6.22, 6.79, 21.63], [-8.15, 3.36, 21.62], [-5.75, 4.0, 22.12], [-8.62, 0.53, 22.11], [-7.2, 0.13, 23.12], [-7.18, 3.57, 23.13], [-6.71, 1.86, 23.08], [-7.63, 5.31, 23.15], [-8.67, 3.08, 24.09], [-5.75, 6.76, 24.17], [-8.07, 0.37, 24.67], [-6.31, 3.72, 24.72], [-4.78, 3.54, 25.68], [-9.49, 6.81, 25.69], [-8.94, 5.01, 25.48], [-5.28, 1.59, 25.89], [-4.18, 6.58, 27.16], [-0.56, 3.76, 27.16], [-8.71, 6.34, 47.05], [-7.91, 4.05, 46.0], [-8.01, 0.39, 45.79], [-6.2, 6.47, 45.88], [-8.65, 6.39, 44.38], [-7.02, 1.84, 44.48], [-6.31, 6.35, 42.98], [-6.39, 2.83, 43.04], [-7.85, 4.06, 43.03], [-7.05, 1.77, 41.61], [-8.65, 6.39, 41.57], [-7.92, 4.04, 40.17], [-7.98, 0.56, 40.17], [-6.25, 6.37, 40.16], [-8.65, 6.39, 38.76], [-7.05, 1.77, 38.72], [-6.32, 6.35, 37.31], [-6.38, 2.87, 37.31], [-7.84, 4.06, 37.31], [-7.05, 1.77, 35.9], [-8.65, 6.39, 35.86], [-7.92, 4.04, 34.46], [-7.98, 0.56, 34.46], [-6.25, 6.37, 34.46], [-8.64, 6.41, 33.06], [-7.06, 1.78, 32.97], [-6.28, 6.35, 31.61], [-6.34, 2.83, 31.61], [-7.85, 4.09, 31.59], [-7.02, 1.84, 30.11], [-8.68, 6.38, 30.15], [-7.89, 4.12, 28.68], [-7.95, 0.5, 28.88], [-6.3, 6.46, 28.77], [-8.65, 6.8, 27.3], [-2.32, 1.72, 47.05], [-1.51, 6.35, 46.0], [-1.62, 2.7, 45.79], [-9.4, 1.86, 45.88], [-2.26, 1.78, 44.38], [-0.62, 4.15, 44.48], [-9.51, 1.73, 42.98], [-9.58, 5.14, 43.04], [-1.46, 6.36, 43.03], [-0.66, 4.08, 41.61], [-2.26, 1.77, 41.57], [-1.52, 6.35, 40.17], [-1.58, 2.87, 40.17], [-9.44, 1.75, 40.16], [-2.26, 1.77, 38.76], [-0.66, 4.08, 38.72], [-9.51, 1.74, 37.31], [-9.58, 5.18, 37.31], [-1.45, 6.37, 37.31], [-0.66, 4.08, 35.9], [-2.26, 1.77, 35.86], [-1.52, 6.35, 34.46], [-1.58, 2.87, 34.46], [-9.44, 1.75, 34.46], [-2.27, 1.78, 33.1], [-0.66, 4.08, 33.02], [-9.5, 1.74, 31.65], [-9.55, 5.12, 31.62], [-1.47, 6.39, 31.64], [-0.64, 4.15, 30.23], [-2.25, 1.82, 30.34], [-1.51, 6.25, 28.72], [-1.52, 2.67, 28.81], [-9.36, 1.89, 28.92], [-2.22, 1.53, 27.78], [-5.51, 4.03, 47.05], [-4.71, 1.74, 46.0], [-4.81, 5.01, 45.79], [-3.0, 4.17, 45.88], [-5.46, 4.08, 44.38], [-3.82, 6.46, 44.48], [-3.11, 4.04, 42.98], [-3.19, 0.52, 43.04], [-4.66, 1.75, 43.03], [-3.86, 6.39, 41.61], [-5.45, 4.08, 41.57], [-4.72, 1.74, 40.17], [-4.78, 5.18, 40.17], [-3.05, 4.06, 40.16], [-5.45, 4.08, 38.76], [-3.86, 6.39, 38.72], [-3.12, 4.04, 37.31], [-3.18, 0.56, 37.31], [-4.65, 1.75, 37.31], [-3.86, 6.39, 35.9], [-5.45, 4.08, 35.86], [-4.72, 1.74, 34.46], [-4.78, 5.18, 34.46], [-3.05, 4.06, 34.46], [-5.47, 4.09, 33.04], [-3.88, 6.4, 33.0], [-3.11, 4.05, 31.62], [-3.12, 0.53, 31.58], [-4.68, 1.8, 31.59], [-3.85, 6.45, 30.14], [-5.5, 4.12, 30.1], [-4.64, 1.76, 28.7], [-4.74, 5.05, 28.74], [-3.11, 4.14, 28.81], [-5.5, 4.04, 27.32]], "largest_force_eV_per_A": 0.115}, "notes_on_the_results": {"warnings": ["BaTiO₃'s bare levels, and so the dipole, are those of its partly filled plane, and may be far from a real surface's. So may the line-up, where the crystals hardly bond.", "The joined cell has rearranged, moving an atom of F in AlF₃ by 2.2 Å, and another search could end elsewhere."]}, "run_times": ["structure search with the learned potential PET-MAD and D3 (233 atoms): 1,381 s on 16 vCPUs (AMD EPYC).", "r²SCAN+rVV10 potentials and edges of a bulk crystal in our DFT code, 2 runs (5 to 8 atoms): 9 to 17 s each on 16 vCPUs (AMD EPYC, Intel Xeon).", "HSE06 band edges of a bulk crystal in our DFT code, 2 runs (5 to 8 atoms): 10 to 19 s each on 16 vCPUs (Intel Xeon).", "r²SCAN+rVV10 relaxation of a slab in our DFT code, 7 runs (105 to 233 atoms): 84 to 1,018 s each on 16 vCPUs (AMD EPYC, Intel Xeon).", "r²SCAN+rVV10 single point of a slab in our DFT code, 7 runs (105 to 233 atoms): 39 to 323 s each on 16 vCPUs (AMD EPYC, Intel Xeon)."]}